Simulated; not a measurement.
{"formula": "ZnIn3AsTe4", "space_group": "P1", "property": "Seebeck coefficient against doping and temperature", "of": {"carriers": "electrons"}, "method": {"name": "Boltzmann equation at a constant relaxation time, on HSE06's bands with spin–orbit coupling, as our own script fitted them to its levels and r²SCAN's", "program": "The DFT code and BoltzTraP2 26.3.1", "known_error": "In our tests on 16 doped crystals with gaps under 1 eV in r²SCAN, it missed 66 measured coefficients by 20 μV/K in the median, and nine in ten by under 70."}, "notes": ["BoltzTraP2 interpolated the bands from 428 k-points that symmetry leaves distinct, and misses further points near the edges by about 3 meV.", "Each mass is that of one parabolic band with as many electrons and the same conductivity or Seebeck coefficient.", "The values without an axis are for grains of all orientations side by side. In so low a symmetry the axes are the conductivity's principal ones, which are found anew at each doping and temperature.", "While one sign of carrier conducts, the coefficient depends on how the relaxation time changes with energy, and not on its length. The second set of values has scattering in proportion to the density of states, which in doped crystals missed measurements by more, nearly always falling short, and sometimes had the wrong sign.", "Doping only moves the Fermi level in the static crystal's bands, which is crude at 10²¹ per cm³. Phonon drag and polarons are left out, and whether the crystal can be so doped or so heated isn't calculated.", "The remaining notes are on the crystal's structure and ground state.", "Without spin–orbit coupling, a narrow gap in r²SCAN+rVV10 of a compound of Sb, Te, Hg or Tl can be too wide as well as too narrow.", "With spin–orbit coupling a gap in r²SCAN+rVV10 is usually too narrow, so it needn't be nearer the real one than the gap without."], "caution": "Some of these results are doubtful; see the notes after them.", "structure": {"cell": {"a": 6.144, "b": 7.514, "c": 7.537, "alpha": 80.52, "beta": 65.92, "gamma": 65.89}, "sites": [["Zn", "1a", 0, 0, 0], ["In", "1a", 0.2187, 0.3897, 0.1859], ["In", "1a", 0.6089, 0.192, 0.6133], ["In", "1a", 0.7928, 0.5871, 0.8097], ["As", "1a", 0.6764, 0.2766, 0.9063], ["Te", "1a", 0.085, 0.062, 0.2972], ["Te", "1a", 0.2682, 0.5254, 0.493], ["Te", "1a", 0.4283, 0.8893, 0.685], ["Te", "1a", 0.8185, 0.7157, 0.127]], "relaxed_in": "r²SCAN+rVV10", "starting_structure": "a guess, made by putting other elements into another crystal's structure, and relaxing or resizing it with learned potentials"}, "values": {"net_doping_per_cm3": [1e+18, 1e+19, 1e+20, 1e+21], "seebeck_coefficient_microvolt_per_K": {"300 K": [-210, -71, -49, null], "600 K": [-304, -137, -97, null], "900 K": [-388, -215, -143, null]}, "seebeck_coefficient_with_scattering_by_density_of_states_microvolt_per_K": {"300 K": [-159, -34, 29, null], "600 K": [-240, -73, 39, null], "900 K": [-297, -115, 18, null]}, "seebeck_coefficient_by_axis_microvolt_per_K": {"best conducting": {"300 K": [-210, -71, -58, null], "600 K": [-304, -140, -111, null], "900 K": [-397, -226, -159, null]}, "second": {"300 K": [-211, -71, -42, null], "600 K": [-305, -137, -89, null], "900 K": [-384, -210, -137, null]}, "third": {"300 K": [-210, -70, -44, null], "600 K": [-303, -135, -88, null], "900 K": [-382, -208, -126, null]}}, "conductivity_over_relaxation_time_1e18_per_ohm_m_s": {"300 K": [0.24, 2.1, 12, null], "600 K": [0.22, 1.9, 11, null], "900 K": [0.18, 1.6, 10, null]}, "conductivity_over_relaxation_time_by_axis_1e18_per_ohm_m_s": {"best conducting": {"300 K": [0.26, 2.2, 14, null], "600 K": [0.23, 2.0, 13, null], "900 K": [0.19, 1.7, 12, null]}, "second": {"300 K": [0.25, 2.2, 11, null], "600 K": [0.22, 2.0, 11, null], "900 K": [0.18, 1.7, 9.8, null]}, "third": {"300 K": [0.23, 1.9, 11, null], "600 K": [0.2, 1.8, 9.9, null], "900 K": [0.16, 1.5, 8.5, null]}}, "undoped_seebeck_coefficient_microvolt_per_K": {"600 K": -630, "900 K": -393}, "undoped_seebeck_coefficient_with_scattering_by_density_of_states_microvolt_per_K": {"600 K": -999, "900 K": -665}, "undoped_seebeck_coefficient_by_axis_microvolt_per_K": {"best conducting": {"600 K": -635, "900 K": -429}, "second": {"600 K": -661, "900 K": -393}, "third": {"600 K": -593, "900 K": -353}}, "undoped_conductivity_over_relaxation_time_1e18_per_ohm_m_s": {"600 K": 2.5e-05, "900 K": 0.0023}, "undoped_conductivity_over_relaxation_time_by_axis_1e18_per_ohm_m_s": {"best conducting": {"600 K": 2.6e-05, "900 K": 0.0024}, "second": {"600 K": 2.6e-05, "900 K": 0.0024}, "third": {"600 K": 2.4e-05, "900 K": 0.0021}}, "undoped_carriers_of_each_sign_per_cm3": {"600 K": 92000000000000.0, "900 K": 9800000000000000.0}, "fermi_level_above_the_conduction_band_bottom_eV": {"300 K": [0.01, 0.14, 0.42, null], "600 K": [-0.04, 0.12, 0.39, null], "900 K": [-0.14, 0.07, 0.33, null]}, "conductivity_mass_in_electron_masses": {"300 K": [0.12, 0.13, 0.24, null], "600 K": [0.13, 0.15, 0.25, null], "900 K": [0.16, 0.17, 0.28, null]}, "seebeck_mass_in_electron_masses": {"300 K": [0.1, 0.11, 0.35, null], "600 K": [0.11, 0.13, 0.38, null], "900 K": [0.15, 0.17, 0.41, null]}, "highest_power_factor_over_relaxation_time_1e10_W_per_m_K2_s": {"300 K": 5.5, "600 K": 20, "900 K": 36}, "doping_at_that_power_factor_per_cm3": {"300 K": 2e+20, "600 K": 3e+20, "900 K": 4e+20}, "seebeck_coefficient_at_that_power_factor_microvolt_per_K": {"300 K": -52, "600 K": -93, "900 K": -116}, "with_a_coefficient_of_at_least_100_microvolt_per_K": {"highest_power_factor_over_relaxation_time_1e10_W_per_m_K2_s": {"300 K": 1.2, "600 K": 4.1}, "doping_at_that_power_factor_per_cm3": {"300 K": 3e+18, "600 K": 2e+19}, "seebeck_coefficient_at_that_power_factor_microvolt_per_K": {"300 K": -134, "600 K": -101}}, "gap_of_these_bands_eV": 1.2}, "ground_state": {"method": "r²SCAN+rVV10", "program": "dft", "energy_above_hull_meV_per_atom": 1, "magnetic_order": "none"}, "notes_on_the_results": {"notes": ["The bands are r²SCAN's, corrected by a fit to HSE06's own levels at 44 k-points. Near the edges the fit misses a point that is left out of it by about 2 meV, on average.", "The bands have a gap of 1.20 eV, against a gap of 0.92 eV in r²SCAN with spin–orbit coupling.", "Within 0.3 eV of their bottom, the conduction bands have minima at Γ (one valley).", "The undoped values hang on the gap, and the coefficient above all on the assumption that electrons and holes have the same relaxation time. At 600 and 900 K they hold only for a perfect crystal, since a real one's defects can outnumber so few carriers. At 600 K the coefficient can be tens of μV/K off, since the sums count no state over 18 kT from the Fermi level. At 300 K the gap is too wide for the sums to give them.", "A null Seebeck coefficient at one doping is where the Fermi level would lie over 0.5 eV beyond the gap, which wasn't calculated.", "The highest power factor is sought among the dopings of 10¹⁷ to 10²¹ per cm³ that give the coefficient the carriers' own sign, and leave the Fermi level within 0.5 eV of the gap. At 300, 600 and 900 K it is still rising at one of those limits. At 300 and 600 K its coefficient is under 100 μV/K in size, so the carriers' own conduction of heat would leave a poor thermoelectric."]}, "run_times": {"this_property": ["r²SCAN single point (9 atoms, 36 k-points): 15 s on 4 vCPUs (AMD EPYC).", "r²SCAN single point (9 atoms, 150 k-points): 21 s on 16 vCPUs (AMD EPYC).", "r²SCAN single point with band energies (9 atoms, 36 k-points, bands at 154 k-points): 21 s on 16 vCPUs (AMD EPYC).", "r²SCAN single point with band energies (9 atoms, 36 k-points, bands at 7 k-points): 19 s on 4 vCPUs (AMD EPYC).", "r²SCAN+SOC single point with band energies, 6 runs (9 atoms, 36 k-points): from 28 s (bands at 14 k-points) to 72 s (bands at 108 k-points) on 16 vCPUs (AMD EPYC), summing to 5.4 min.", "Gaussian-process model of a hybrid's correction to the bands, 3 runs: 2 s each on 4 vCPUs (AMD EPYC), summing to 6 s.", "HSE06+SOC single point with band energies, 3 runs (9 atoms, 3×3×3 k-mesh, light settings): from 1.7 min (bands at 9 k-points) to 3.0 min (bands at 12 k-points) on 32 vCPUs, summing to 6.4 min.", "BoltzTraP2, band interpolation and Boltzmann transport (9 atoms, 10 bands, 428 irreducible k-points): 7 s on 4 vCPUs (AMD EPYC).", "BoltzTraP2, band interpolation and search for valleys (9 atoms, 10 bands, 428 irreducible k-points): 5 s on 4 vCPUs (AMD EPYC).", "Together these used 5.1 vCPU-hours."]}}